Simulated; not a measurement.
{"material": "P6/mmm TaB₂(0001) on Cm AlGa₃N₄(010) [wurtzite (11-20)]", "family": "metals on semiconductors and insulators", "design": {"substrate": "AlGa3N4", "film": "TaB2", "fit": 1}, "method": "One abrupt interface between two stoichiometric slabs in vacuum, at 0 K, with the film strained to the substrate. Indices are on the axes of each space group's standard setting. Each crystal was relaxed beforehand in r²SCAN+rVV10 in VASP. The learned potential PET-MAD ranked its faces and endings, and with D3 chose the arrangement, and but for magnetic metals and some other magnets set the film's thinning and inner displacements and each slab's far face, which DFT holds as they are. r²SCAN+rVV10 in our DFT code (PAW, 480 eV, dipole correction) relaxed up to 6 Å on each side of the interface, and the same atoms of each slab alone, for up to three pairs of endings. The values are those of the pair with the highest work of separation less the cost of its two cuts, which is the potential's less what the bare slabs gain in DFT. Band edges are those of the unstrained bulk crystals in HSE06, plus any spin–orbit shift from r²SCAN in VASP, lined up by the atoms' potentials in each slab's middle, and followed to the interface along any field there.", "check_against_measurements": {"summary": "The barriers were compared with published measurements on 249 pairs, whatever face was measured and with a pair's two barriers related by its measured gap, and were 0.45 eV off for electrons and 0.53 for holes (root mean square), with the largest misses on wide gaps. Their differences between two substrates under one metal beat predicting none, though for electrons only narrowly without the gaps of over 5 eV, but those between two metals on one substrate didn't: they were 0.44 eV off against 0.38, though 70% of those measured at 0.2 eV or more had the right sign. The works were compared with those of 62 pairs, mostly from liquid drops on ceramics or glass and then raised by 28% (the median by which the solid metals' calculated surface energies exceed their liquids' measured surface tensions), and were 0.76 J/m² too high on average, most of all on nitrides, SiC and diamond, and their differences were worse than predicting none (1.04 against 0.54 J/m²). The dipole is unchecked. Where two metals' barriers were calculated to differ by 0.65 eV or more, the measured difference was typically a third of that, so a ranking of metals is the calculation's, and may not hold in real contacts. The 25 electron barriers that were calculated at 0.6 eV or less, with 1.5 eV or more for holes, were 0.5 eV too low on average. About a fifth of the library was added after this comparison: most of its magnets, ordered alloys and semimetals, every crystal of over 24 atoms, and those with Pr, Nd or a noble gas. Eleven electron barriers with those metals, seven of them Cr's, were then 0.77 eV off, or 0.43 without Cr on BN, which was 2.2 eV too low. Three more were stopped unfinished.", "properties": {"electron barrier": {"bar": "missed, with an error in a change of substrate of 0.63 eV, against a bar of 0.40 and 1.31 for predicting no change", "least_change_taken_as_resolved": "0.65 eV"}, "hole barrier": {"bar": "missed, with an error in a change of substrate of 0.80 eV, against a bar of 0.40 and 1.71 for predicting no change", "least_change_taken_as_resolved": "0.8 eV"}}, "failed": {"a barrier's change between two metals on one substrate": "an error of 0.44 eV, against a bar of 0.40 and 0.38 for predicting no change", "work of separation": "an error in a change of 1.04 J/m², against a bar of 0.45 and 0.54 for predicting no change"}}, "known_limit": "Against measurements of liquid metals on crystals with a gap, this method's works of separation did worse than predicting no change. They are those of ideal, clean faces, and can be many times the measured ones, above all on diamond, SiC and nitrides. Our DFT code often warns that a k-mesh, which is shifted off Γ, lacks the crystal's symmetry. For 107 bulk crystals with that warning, the HSE06 gaps were within 0.1 eV of VASP's. Its effect on the slabs is untested.", "warnings": ["AlGa₃N₄ is a small ordered cell, which stands for a crystal whose mixed atoms are usually disordered. Its gap and band edges may differ from a random one's by a few tenths of an eV.", "Nothing tests how far the two crystals would react in time, or whether this interface could be grown. Other faces, endings or oxygen contents can give very different values."], "caution": "Some of these results are doubtful; see the notes after them.", "substrate": {"formula": "AlGa3N4", "space_group": "Cm", "lattice_lengths_A": [11.642, 3.161, 5.475], "face": "(010)", "cells_in_the_ending": 1, "outer_planes_before_relaxing": "AlGa₃N₄, AlGa₃N₄ at 1.6 Å", "on_the_relaxed_bare_face": "each element's outermost atom lies at a depth of 0.0 Å for N, 0.2 Å for Ga and 0.3 Å for Al", "hse06_gap_eV": 3.73, "r2scan_rvv10_gap_without_spin_orbit_coupling_eV": 2.87, "spin_orbit_coupling_included": true, "bare_ionisation_energy_eV": 6.68, "bare_electron_affinity_eV": 2.95}, "film": {"formula": "TaB2", "space_group": "P6/mmm", "lattice_lengths_A": [3.082, 3.082, 3.31], "face": "(0001)", "cells_in_the_ending": 1, "outer_planes_before_relaxing": "Ta, B₂ at 1.7 Å", "on_the_relaxed_bare_face": "each element's outermost atom lies at a depth of 0.0 Å for Ta and 1.5 Å for B", "note": "The lattice lengths are the unstrained crystal's, and the bare levels the strained film's.", "bare_work_function_eV": 4.93}, "fit": "14 cells of TaB₂(0001) on 2 of AlGa₃N₄(010), with [1-100] along [001], in 112.5 Å² and 360 atoms; the film is strained by +2.6% and −4.8% in the plane and +1.1% along its normal", "values": {"electron_barrier_eV": 0.89, "hole_barrier_eV": 2.84, "work_of_separation_J_per_m2": 3.0, "shortest_distance_across_A": 2.11, "interface_dipole_eV": 1.08}, "standard_errors": {}, "definitions": {"electron_barrier_eV": "The substrate's conduction edge less the Fermi level.", "hole_barrier_eV": "The Fermi level less the substrate's valence edge.", "work_of_separation_J_per_m2": "The energy to part the interface into two relaxed slabs, with the film still strained.", "shortest_distance_across_A": "The shortest distance between an atom of the substrate and one of the film.", "interface_dipole_eV": "How far joining raises the film's levels against the substrate's, from where a common vacuum level puts them."}, "search": ["the learned potential PET-MAD, with D3's dispersion, relaxed 32 placings of 2 pairs of endings, and has a work of separation of 3.08 J/m² for this one", "AlGa₃N₄ ends, before relaxing and in one cell of its face, in AlGa₃N₄, AlGa₃N₄ at 1.6 Å", "TaB₂ ends, before relaxing and in one cell of its face, in Ta, B₂ at 1.7 Å", "AlGa₃N₄'s indices are on its ordered cell's axes, and its (010) is the (11-20) face of its parent wurtzite"], "other_endings": ["in the same DFT with TaB₂ ending in B₂, Ta at 1.7 Å, which ranks 1.08 J/m² behind: electron barrier 1.00 eV, hole barrier 2.73 eV, dipole +2.36 eV and work of separation 1.86 J/m², with a bare work function of 6.31 eV for TaB₂ and B–N nearest across (its joined cell's furthest atom, of B, moved 0.46 Å)"], "bonding": "shortest distance across 2.11 Å (Ta–N, the film's atom first); contacts within 1.17 times their covalent radii and 0.7 Å of both atoms' shortest: Ta–N 13.3 per nm² at 2.11–2.80 Å, Ta–Ga 11.6 per nm² at 2.45–2.84 Å, Ta–Al 4.4 per nm² at 2.59–2.87 Å", "structure": {"cell_A": [[5.475, 0.0, 0.0], [0.002, 20.548, 0.0], [0.0, 0.0, 44.8]], "symbols": "Ga Ga Ga Al N N N N Ga Ga Ga Al N N N N Ga Ga Ga Al N N N N Ga Ga Ga Al N N N N Ga Ga Ga Al N N N N Ga Ga Ga Al N N N N Ga Ga Ga Al N N N N Ga Ga Ga Al N N N N Ga Ga Ga Al N N N N Ga Ga Ga Al N N N N Ga Ga Ga Al N N N N Ga Ga Ga Al N N N N Ga Ga Ga Al N N N N Ga Ga Ga Al N N N N Ga Ga Ga Al N N N N Ga Ga Ga Al N N N N Ga Ga Ga Al N N N N Ga Ga Ga Al N N N N Ga Ga Ga Al N N N N Ga Ga Ga Al N N N N Ga Ga Ga Al N N N N Ga Ga Ga Al N N N N Ga Ga Ga Al N N N N Ga Ga Ga Al N N N N B B Ta B B Ta B B Ta B B Ta B B Ta B B Ta B B Ta B B Ta B B Ta B B Ta B B Ta B B Ta B B Ta B B Ta B B Ta B B Ta B B Ta B B Ta B B Ta B B Ta B B Ta B B Ta B B Ta B B Ta B B Ta B B Ta B B Ta B B Ta B B Ta B B Ta B B Ta B B Ta B B Ta B B Ta B B Ta B B Ta B B Ta B B Ta B B Ta B B Ta B B Ta B B Ta B B Ta B B Ta B B Ta B B Ta B B Ta B B Ta B B Ta B B Ta B B Ta B B Ta B B Ta B B Ta B B Ta B B Ta", "substrate_atoms": 192, "positions_from_the_learned_potential_A": [[2.54, 5.03, 7.15], [1.08, 2.45, 7.16], [2.56, 20.45, 7.15], [1.09, 7.61, 7.18], [2.76, 3.22, 7.01], [0.88, 0.65, 6.9], [2.71, 8.36, 6.95], [0.9, 5.85, 6.94], [5.45, 10.28, 8.47], [3.67, 7.72, 8.48], [5.46, 5.15, 8.47], [3.66, 2.59, 8.5], [0.04, 8.32, 8.53], [3.65, 5.78, 8.51], [5.44, 3.2, 8.52], [3.65, 0.69, 8.51], [2.73, 5.14, 10.12], [0.92, 2.58, 10.12], [2.74, 0.01, 10.12], [0.92, 7.72, 10.12], [2.78, 3.17, 10.11], [0.9, 0.63, 10.09], [2.71, 8.34, 10.1], [0.91, 5.81, 10.09], [5.48, 10.27, 11.68], [3.65, 7.72, 11.68], [0.01, 5.16, 11.68], [3.65, 2.59, 11.68], [0.04, 8.31, 11.68], [3.65, 5.77, 11.68], [5.44, 3.21, 11.68], [3.66, 0.69, 11.68], [2.74, 5.14, 13.26], [0.91, 2.58, 13.26], [2.75, 0.02, 13.26], [0.92, 7.72, 13.26], [2.78, 3.17, 13.26], [0.91, 0.64, 13.26], [2.7, 8.34, 13.26], [0.92, 5.83, 13.26], [5.48, 10.27, 14.84], [3.65, 7.72, 14.84], [0.01, 5.16, 14.84], [3.65, 2.59, 14.84], [0.04, 8.31, 14.84], [3.65, 5.77, 14.84], [5.44, 3.21, 14.84], [3.66, 0.69, 14.84], [2.74, 5.14, 16.42], [0.91, 2.58, 16.42], [2.75, 0.02, 16.42], [0.92, 7.72, 16.42], [2.78, 3.17, 16.42], [0.91, 0.64, 16.42], [2.7, 8.34, 16.42], [0.92, 5.83, 16.42], [5.48, 10.27, 18.0], [3.65, 7.72, 18.0], [0.01, 5.16, 18.0], [3.65, 2.59, 18.0], [0.04, 8.31, 18.0], [3.65, 5.77, 18.0], [5.44, 3.21, 18.0], [3.66, 0.69, 18.0], [2.75, 5.14, 19.58], [0.9, 2.59, 19.58], [2.74, 0.03, 19.58], [0.93, 7.72, 19.59], [2.77, 3.17, 19.58], [0.9, 0.64, 19.61], [2.72, 8.34, 19.59], [0.94, 5.83, 19.58], [0.02, 10.24, 21.11], [3.7, 7.71, 21.13], [0.04, 5.17, 21.14], [3.64, 2.61, 21.14], [0.08, 8.3, 21.23], [3.68, 5.78, 21.18], [5.42, 3.21, 21.17], [3.65, 0.7, 21.24], [2.79, 5.2, 22.78], [0.86, 2.6, 22.77], [2.71, 0.08, 22.79], [0.97, 7.79, 22.85], [2.7, 3.23, 22.68], [0.89, 0.66, 22.74], [2.76, 8.35, 22.7], [0.98, 5.9, 22.69], [0.32, 11.11, 24.3], [3.62, 7.86, 24.29], [0.14, 5.19, 24.2], [3.57, 2.74, 24.2], [0.3, 8.16, 24.67], [3.69, 5.87, 24.45], [5.32, 3.27, 24.26], [3.29, 0.94, 24.85], [2.54, 15.3, 7.15], [1.08, 12.72, 7.16], [2.56, 10.17, 7.15], [1.09, 17.89, 7.18], [2.76, 13.49, 7.01], [0.88, 10.92, 6.9], [2.71, 18.64, 6.95], [0.9, 16.13, 6.94], [5.45, 0.0, 8.47], [3.67, 17.99, 8.48], [5.46, 15.43, 8.47], [3.67, 12.86, 8.5], [0.04, 18.6, 8.53], [3.65, 16.06, 8.51], [5.44, 13.48, 8.52], [3.65, 10.96, 8.51], [2.73, 15.41, 10.12], [0.92, 12.86, 10.12], [2.74, 10.29, 10.12], [0.92, 17.99, 10.12], [2.78, 13.45, 10.11], [0.9, 10.91, 10.09], [2.71, 18.61, 10.1], [0.91, 16.09, 10.09], [5.48, 20.55, 11.68], [3.65, 17.99, 11.68], [0.01, 15.43, 11.68], [3.65, 12.86, 11.68], [0.04, 18.59, 11.68], [3.65, 16.05, 11.68], [5.44, 13.48, 11.68], [3.66, 10.96, 11.68], [2.74, 15.41, 13.26], [0.92, 12.86, 13.26], [2.75, 10.29, 13.26], [0.92, 18.0, 13.26], [2.78, 13.45, 13.26], [0.91, 10.91, 13.26], [2.7, 18.62, 13.26], [0.92, 16.1, 13.26], [5.48, 20.55, 14.84], [3.65, 17.99, 14.84], [0.01, 15.43, 14.84], [3.65, 12.86, 14.84], [0.04, 18.59, 14.84], [3.65, 16.05, 14.84], [5.44, 13.48, 14.84], [3.66, 10.96, 14.84], [2.74, 15.41, 16.42], [0.92, 12.86, 16.42], [2.75, 10.29, 16.42], [0.92, 18.0, 16.42], [2.78, 13.45, 16.42], [0.91, 10.91, 16.42], [2.7, 18.62, 16.42], [0.92, 16.1, 16.42], [5.48, 20.55, 18.0], [3.65, 17.99, 18.0], [0.01, 15.43, 18.0], [3.65, 12.86, 18.0], [0.04, 18.59, 18.0], [3.65, 16.05, 18.0], [5.44, 13.48, 18.0], [3.66, 10.96, 18.0], [2.74, 15.42, 19.6], [0.93, 12.84, 19.5], [2.76, 10.29, 19.57], [0.9, 18.0, 19.57], [2.77, 13.46, 19.56], [0.94, 10.9, 19.57], [2.69, 18.62, 19.58], [0.93, 16.11, 19.59], [5.46, 20.52, 21.16], [3.61, 18.0, 21.15], [0.01, 15.43, 21.12], [3.66, 12.85, 21.08], [5.47, 18.56, 21.15], [3.65, 16.05, 21.28], [5.4, 13.5, 21.03], [3.7, 10.96, 21.16], [2.8, 15.4, 22.89], [0.93, 12.85, 22.46], [2.84, 10.27, 22.74], [0.79, 17.89, 22.72], [2.72, 13.46, 22.61], [1.02, 10.91, 22.6], [2.55, 18.65, 22.66], [0.94, 16.0, 22.75], [0.37, 20.34, 24.33], [3.35, 18.27, 24.31], [0.35, 15.01, 24.28], [3.45, 12.78, 24.16], [5.24, 18.5, 24.15], [3.31, 15.65, 24.9], [5.27, 13.14, 24.05], [3.63, 10.88, 24.42], [1.39, 0.92, 37.9], [0.49, 2.38, 37.9], [5.04, 0.92, 36.25], [1.39, 0.92, 34.59], [0.48, 2.38, 34.59], [5.04, 0.92, 32.93], [1.39, 0.92, 31.26], [0.48, 2.38, 31.26], [5.05, 0.91, 29.61], [1.39, 0.9, 27.99], [0.5, 2.37, 27.98], [4.98, 0.91, 26.46], [1.39, 3.85, 37.9], [0.49, 5.32, 37.9], [5.04, 3.85, 36.25], [1.39, 3.85, 34.59], [0.48, 5.32, 34.59], [5.04, 3.85, 32.93], [1.39, 3.85, 31.26], [0.48, 5.32, 31.26], [5.05, 3.86, 29.61], [1.4, 3.85, 27.95], [0.48, 5.3, 27.91], [5.12, 3.76, 26.37], [4.13, 2.38, 37.9], [3.23, 3.85, 37.9], [2.31, 2.38, 36.25], [4.13, 2.38, 34.59], [3.22, 3.85, 34.59], [2.31, 2.38, 32.93], [4.13, 2.38, 31.26], [3.22, 3.85, 31.26], [2.3, 2.39, 29.6], [4.13, 2.38, 28.0], [3.24, 3.85, 27.95], [2.34, 2.32, 26.48], [1.39, 6.79, 37.9], [0.49, 8.25, 37.9], [5.04, 6.79, 36.25], [1.39, 6.79, 34.59], [0.48, 8.26, 34.59], [5.04, 6.79, 32.93], [1.39, 6.79, 31.26], [0.48, 8.26, 31.26], [5.02, 6.78, 29.56], [1.36, 6.76, 27.89], [0.41, 8.25, 27.93], [5.04, 6.75, 26.3], [4.13, 5.32, 37.9], [3.23, 6.79, 37.9], [2.31, 5.32, 36.25], [4.13, 5.32, 34.59], [3.22, 6.79, 34.59], [2.31, 5.32, 32.93], [4.13, 5.32, 31.26], [3.22, 6.79, 31.26], [2.31, 5.32, 29.57], [4.14, 5.29, 27.91], [3.2, 6.76, 27.87], [2.41, 5.25, 26.26], [1.39, 9.72, 37.9], [0.49, 11.19, 37.9], [5.04, 9.72, 36.25], [1.39, 9.72, 34.59], [0.48, 11.19, 34.59], [5.04, 9.72, 32.93], [1.39, 9.72, 31.26], [0.48, 11.19, 31.26], [5.02, 9.72, 29.56], [1.33, 9.73, 27.87], [0.46, 11.2, 27.86], [4.91, 9.64, 26.2], [4.13, 8.25, 37.9], [3.23, 9.72, 37.9], [2.31, 8.25, 36.25], [4.13, 8.26, 34.59], [3.22, 9.72, 34.59], [2.31, 8.26, 32.93], [4.13, 8.26, 31.26], [3.22, 9.72, 31.26], [2.28, 8.25, 29.54], [4.08, 8.24, 27.89], [3.19, 9.73, 27.87], [2.12, 8.24, 26.38], [1.39, 12.66, 37.9], [0.49, 14.12, 37.9], [5.04, 12.66, 36.25], [1.39, 12.66, 34.59], [0.48, 14.13, 34.59], [5.04, 12.66, 32.93], [1.39, 12.66, 31.26], [0.48, 14.13, 31.26], [5.05, 12.65, 29.58], [1.41, 12.66, 27.91], [0.52, 14.14, 27.96], [5.15, 12.76, 26.36], [4.13, 11.19, 37.9], [3.23, 12.66, 37.9], [2.31, 11.19, 36.25], [4.13, 11.19, 34.59], [3.22, 12.66, 34.59], [2.31, 11.19, 32.93], [4.13, 11.19, 31.26], [3.22, 12.66, 31.26], [2.31, 11.19, 29.55], [4.14, 11.2, 27.86], [3.24, 12.66, 27.91], [2.37, 11.23, 26.26], [1.39, 15.59, 37.9], [0.49, 17.06, 37.9], [5.04, 15.59, 36.25], [1.39, 15.59, 34.59], [0.48, 17.06, 34.59], [5.04, 15.59, 32.93], [1.39, 15.59, 31.26], [0.48, 17.06, 31.26], [5.05, 15.6, 29.61], [1.4, 15.61, 27.98], [0.51, 17.09, 27.98], [4.98, 15.66, 26.51], [4.13, 14.13, 37.9], [3.23, 15.59, 37.9], [2.31, 14.12, 36.25], [4.13, 14.13, 34.59], [3.22, 15.59, 34.59], [2.31, 14.13, 32.93], [4.13, 14.13, 31.26], [3.22, 15.59, 31.26], [2.31, 14.12, 29.59], [4.14, 14.13, 27.97], [3.23, 15.61, 28.03], [2.38, 14.21, 26.36], [1.39, 18.53, 37.9], [0.49, 20.0, 37.9], [5.04, 18.53, 36.25], [1.39, 18.53, 34.59], [0.48, 20.0, 34.59], [5.04, 18.53, 32.93], [1.39, 18.53, 31.26], [0.48, 20.0, 31.26], [5.06, 18.54, 29.63], [1.41, 18.54, 27.95], [0.5, 19.98, 27.96], [5.16, 18.53, 26.3], [4.13, 17.06, 37.9], [3.23, 18.53, 37.9], [2.31, 17.06, 36.25], [4.13, 17.06, 34.59], [3.22, 18.53, 34.59], [2.31, 17.06, 32.93], [4.13, 17.06, 31.26], [3.22, 18.53, 31.26], [2.31, 17.07, 29.61], [4.14, 17.11, 27.99], [3.24, 18.55, 27.94], [2.37, 17.04, 26.41], [4.13, 20.0, 37.9], [3.23, 0.91, 37.9], [2.31, 20.0, 36.25], [4.13, 20.0, 34.59], [3.22, 0.92, 34.59], [2.31, 20.0, 32.93], [4.13, 20.0, 31.26], [3.22, 0.92, 31.26], [2.31, 19.99, 29.61], [4.16, 19.98, 27.96], [3.24, 0.9, 28.03], [2.36, 20.05, 26.36]], "relaxed_positions_A": [[2.54, 5.03, 7.15], [1.08, 2.45, 7.16], [2.56, 20.45, 7.15], [1.09, 7.61, 7.18], [2.76, 3.22, 7.01], [0.88, 0.65, 6.9], [2.71, 8.36, 6.95], [0.9, 5.85, 6.94], [5.45, 10.28, 8.47], [3.67, 7.72, 8.48], [5.46, 5.15, 8.47], [3.66, 2.59, 8.5], [0.04, 8.32, 8.53], [3.65, 5.78, 8.51], [5.44, 3.2, 8.52], [3.65, 0.69, 8.51], [2.73, 5.14, 10.12], [0.92, 2.58, 10.12], [2.74, 0.01, 10.12], [0.92, 7.72, 10.12], [2.78, 3.17, 10.11], [0.9, 0.63, 10.09], [2.71, 8.34, 10.1], [0.91, 5.81, 10.09], [5.48, 10.27, 11.68], [3.65, 7.72, 11.68], [0.01, 5.16, 11.68], [3.65, 2.59, 11.68], [0.04, 8.31, 11.68], [3.65, 5.77, 11.68], [5.44, 3.21, 11.68], [3.66, 0.69, 11.68], [2.74, 5.14, 13.26], [0.91, 2.58, 13.26], [2.75, 0.02, 13.26], [0.92, 7.72, 13.26], [2.78, 3.17, 13.26], [0.91, 0.64, 13.26], [2.7, 8.34, 13.26], [0.92, 5.83, 13.26], [5.48, 10.27, 14.84], [3.65, 7.72, 14.84], [0.01, 5.16, 14.84], [3.65, 2.59, 14.84], [0.04, 8.31, 14.84], [3.65, 5.77, 14.84], [5.44, 3.21, 14.84], [3.66, 0.69, 14.84], [2.74, 5.14, 16.42], [0.91, 2.58, 16.42], [2.75, 0.02, 16.42], [0.92, 7.72, 16.42], [2.78, 3.17, 16.42], [0.91, 0.64, 16.42], [2.7, 8.34, 16.42], [0.92, 5.83, 16.42], [5.48, 10.27, 18.0], [3.65, 7.72, 18.0], [0.01, 5.16, 18.0], [3.65, 2.59, 18.0], [0.04, 8.31, 18.0], [3.65, 5.77, 18.0], [5.44, 3.21, 18.0], [3.66, 0.69, 18.0], [2.74, 5.13, 19.58], [0.9, 2.58, 19.59], [2.75, 0.03, 19.61], [0.92, 7.72, 19.61], [2.76, 3.17, 19.56], [0.91, 0.63, 19.6], [2.71, 8.34, 19.58], [0.92, 5.83, 19.57], [-0.02, 10.25, 21.12], [3.66, 7.71, 21.15], [0.01, 5.17, 21.14], [3.64, 2.61, 21.14], [0.04, 8.31, 21.22], [3.66, 5.78, 21.16], [5.42, 3.22, 21.16], [3.67, 0.7, 21.23], [2.74, 5.17, 22.74], [0.86, 2.61, 22.78], [2.76, 0.11, 22.85], [0.92, 7.78, 22.88], [2.7, 3.22, 22.65], [0.91, 0.67, 22.75], [2.72, 8.35, 22.71], [0.94, 5.89, 22.68], [0.13, 11.05, 24.28], [3.57, 7.79, 24.34], [0.08, 5.24, 24.23], [3.57, 2.77, 24.22], [0.16, 8.15, 24.66], [3.6, 5.76, 24.38], [5.32, 3.31, 24.24], [3.3, 0.94, 24.82], [2.54, 15.3, 7.15], [1.08, 12.72, 7.16], [2.56, 10.17, 7.15], [1.09, 17.89, 7.18], [2.76, 13.49, 7.01], [0.88, 10.92, 6.9], [2.71, 18.64, 6.95], [0.9, 16.13, 6.94], [5.45, 0.0, 8.47], [3.67, 17.99, 8.48], [5.46, 15.43, 8.47], [3.67, 12.86, 8.5], [0.04, 18.6, 8.53], [3.65, 16.06, 8.51], [5.44, 13.48, 8.52], [3.65, 10.96, 8.51], [2.73, 15.41, 10.12], [0.92, 12.86, 10.12], [2.74, 10.29, 10.12], [0.92, 17.99, 10.12], [2.78, 13.45, 10.11], [0.9, 10.91, 10.09], [2.71, 18.61, 10.1], [0.91, 16.09, 10.09], [5.48, 20.55, 11.68], [3.65, 17.99, 11.68], [0.01, 15.43, 11.68], [3.65, 12.86, 11.68], [0.04, 18.59, 11.68], [3.65, 16.05, 11.68], [5.44, 13.48, 11.68], [3.66, 10.96, 11.68], [2.74, 15.41, 13.26], [0.92, 12.86, 13.26], [2.75, 10.29, 13.26], [0.92, 18.0, 13.26], [2.78, 13.45, 13.26], [0.91, 10.91, 13.26], [2.7, 18.62, 13.26], [0.92, 16.1, 13.26], [5.48, 20.55, 14.84], [3.65, 17.99, 14.84], [0.01, 15.43, 14.84], [3.65, 12.86, 14.84], [0.04, 18.59, 14.84], [3.65, 16.05, 14.84], [5.44, 13.48, 14.84], [3.66, 10.96, 14.84], [2.74, 15.41, 16.42], [0.92, 12.86, 16.42], [2.75, 10.29, 16.42], [0.92, 18.0, 16.42], [2.78, 13.45, 16.42], [0.91, 10.91, 16.42], [2.7, 18.62, 16.42], [0.92, 16.1, 16.42], [5.48, 20.55, 18.0], [3.65, 17.99, 18.0], [0.01, 15.43, 18.0], [3.65, 12.86, 18.0], [0.04, 18.59, 18.0], [3.65, 16.05, 18.0], [5.44, 13.48, 18.0], [3.66, 10.96, 18.0], [2.74, 15.42, 19.62], [0.92, 12.85, 19.53], [2.75, 10.29, 19.58], [0.91, 18.01, 19.58], [2.76, 13.47, 19.55], [0.92, 10.91, 19.56], [2.7, 18.62, 19.58], [0.93, 16.11, 19.58], [5.48, 20.53, 21.19], [3.62, 18.02, 21.17], [0.01, 15.44, 21.14], [3.64, 12.86, 21.1], [5.48, 18.57, 21.14], [3.66, 16.07, 21.25], [5.4, 13.51, 21.04], [3.66, 10.96, 21.15], [2.8, 15.42, 22.88], [0.91, 12.86, 22.52], [2.76, 10.27, 22.74], [0.81, 17.92, 22.74], [2.7, 13.49, 22.59], [0.95, 10.93, 22.6], [2.57, 18.68, 22.67], [0.95, 16.02, 22.74], [0.45, 20.35, 24.38], [3.33, 18.3, 24.35], [0.37, 15.06, 24.32], [3.44, 12.9, 24.19], [5.25, 18.52, 24.15], [3.28, 15.57, 24.89], [5.27, 13.16, 24.08], [3.5, 10.98, 24.36], [1.41, 0.91, 37.97], [0.51, 2.37, 37.97], [5.07, 0.91, 36.33], [1.42, 0.91, 34.67], [0.51, 2.37, 34.67], [5.07, 0.91, 33.01], [1.42, 0.91, 31.33], [0.51, 2.38, 31.33], [5.07, 0.9, 29.68], [1.42, 0.88, 28.01], [0.54, 2.37, 28.0], [4.99, 0.9, 26.49], [1.41, 3.84, 37.97], [0.51, 5.31, 37.97], [5.07, 3.84, 36.33], [1.42, 3.84, 34.67], [0.51, 5.31, 34.67], [5.07, 3.84, 33.01], [1.42, 3.84, 31.33], [0.51, 5.31, 31.33], [5.07, 3.84, 29.69], [1.44, 3.85, 27.97], [0.53, 5.29, 27.96], [5.19, 3.75, 26.38], [4.15, 2.37, 37.97], [3.25, 3.84, 37.97], [2.33, 2.37, 36.33], [4.15, 2.38, 34.67], [3.25, 3.84, 34.67], [2.33, 2.38, 33.01], [4.16, 2.38, 31.33], [3.24, 3.84, 31.33], [2.33, 2.38, 29.68], [4.15, 2.38, 28.03], [3.27, 3.85, 27.97], [2.4, 2.31, 26.49], [1.41, 6.78, 37.97], [0.51, 8.24, 37.97], [5.07, 6.78, 36.33], [1.42, 6.78, 34.67], [0.51, 8.25, 34.67], [5.07, 6.78, 33.01], [1.42, 6.78, 31.33], [0.51, 8.25, 31.33], [5.05, 6.77, 29.66], [1.42, 6.75, 27.96], [0.48, 8.24, 28.02], [5.14, 6.78, 26.37], [4.15, 5.31, 37.97], [3.25, 6.78, 37.97], [2.33, 5.31, 36.33], [4.15, 5.31, 34.67], [3.25, 6.78, 34.67], [2.33, 5.31, 33.01], [4.16, 5.31, 31.33], [3.24, 6.78, 31.33], [2.33, 5.32, 29.66], [4.18, 5.28, 27.95], [3.26, 6.74, 27.93], [2.5, 5.29, 26.23], [1.42, 9.71, 37.97], [0.51, 11.18, 37.97], [5.07, 9.71, 36.33], [1.42, 9.71, 34.67], [0.51, 11.18, 34.67], [5.07, 9.71, 33.01], [1.42, 9.71, 31.33], [0.51, 11.18, 31.33], [5.05, 9.72, 29.66], [1.4, 9.74, 27.95], [0.52, 11.19, 27.93], [5.05, 9.61, 26.3], [4.15, 8.24, 37.97], [3.25, 9.71, 37.97], [2.33, 8.24, 36.33], [4.15, 8.25, 34.67], [3.25, 9.71, 34.67], [2.33, 8.25, 33.01], [4.16, 8.25, 31.33], [3.24, 9.71, 31.33], [2.33, 8.25, 29.62], [4.14, 8.24, 27.97], [3.25, 9.74, 27.94], [2.26, 8.24, 26.5], [1.42, 12.65, 37.97], [0.51, 14.11, 37.97], [5.07, 12.65, 36.33], [1.42, 12.65, 34.67], [0.51, 14.12, 34.67], [5.07, 12.65, 33.01], [1.42, 12.65, 31.33], [0.51, 14.12, 31.33], [5.07, 12.65, 29.68], [1.45, 12.64, 27.96], [0.55, 14.12, 28.0], [5.2, 12.72, 26.41], [4.15, 11.18, 37.97], [3.25, 12.65, 37.97], [2.33, 11.18, 36.33], [4.15, 11.18, 34.67], [3.25, 12.65, 34.67], [2.33, 11.18, 33.01], [4.16, 11.18, 31.33], [3.24, 12.65, 31.33], [2.32, 11.17, 29.66], [4.18, 11.2, 27.92], [3.28, 12.64, 27.96], [2.48, 11.2, 26.25], [1.42, 15.58, 37.97], [0.51, 17.05, 37.97], [5.07, 15.58, 36.33], [1.42, 15.58, 34.67], [0.51, 17.05, 34.67], [5.07, 15.58, 33.01], [1.42, 15.58, 31.33], [0.51, 17.05, 31.33], [5.07, 15.59, 29.68], [1.43, 15.6, 28.02], [0.54, 17.08, 28.01], [5.01, 15.64, 26.55], [4.15, 14.12, 37.97], [3.25, 15.58, 37.97], [2.33, 14.12, 36.33], [4.15, 14.12, 34.67], [3.25, 15.58, 34.67], [2.33, 14.12, 33.01], [4.16, 14.12, 31.33], [3.24, 15.58, 31.33], [2.33, 14.11, 29.67], [4.17, 14.12, 28.01], [3.25, 15.6, 28.07], [2.42, 14.19, 26.42], [1.42, 18.52, 37.97], [0.52, 19.99, 37.97], [5.07, 18.52, 36.33], [1.42, 18.52, 34.67], [0.51, 19.99, 34.67], [5.07, 18.52, 33.01], [1.42, 18.52, 31.33], [0.51, 19.99, 31.33], [5.07, 18.52, 29.7], [1.42, 18.53, 28.0], [0.52, 19.97, 27.99], [5.2, 18.5, 26.27], [4.15, 17.05, 37.97], [3.25, 18.52, 37.97], [2.33, 17.05, 36.33], [4.16, 17.05, 34.67], [3.25, 18.52, 34.67], [2.33, 17.05, 33.01], [4.16, 17.05, 31.33], [3.24, 18.52, 31.33], [2.33, 17.06, 29.69], [4.15, 17.1, 28.03], [3.26, 18.54, 27.98], [2.41, 17.01, 26.44], [4.15, 19.99, 37.97], [3.25, 0.9, 37.97], [2.33, 19.99, 36.33], [4.16, 19.99, 34.67], [3.25, 0.91, 34.67], [2.33, 19.99, 33.01], [4.16, 19.99, 31.33], [3.24, 0.91, 31.33], [2.33, 19.99, 29.69], [4.18, 19.97, 27.99], [3.25, 0.89, 28.06], [2.39, 20.04, 26.39]], "largest_force_eV_per_A": 0.079}, "notes_on_the_results": {"warnings": ["The crystals have begun to react or mix, and the values include that. These atoms have lost at least half of their shortest bonds to their own crystal, and are bonded to the other: 1 N of AlGa₃N₄ (from Ga to Ta)."]}, "run_times": ["structure search with the learned potential PET-MAD and D3 (360 atoms): 1,268 s on 16 vCPUs (AMD EPYC).", "r²SCAN+rVV10 potentials and edges of a bulk crystal in our DFT code (8 atoms): 8 s on 16 vCPUs (Intel Xeon).", "HSE06 band edges of a bulk crystal in our DFT code (8 atoms): 14 s on 16 vCPUs (Intel Xeon).", "r²SCAN+rVV10 relaxation of a slab in our DFT code, 2 runs (360 atoms): 942 to 1,388 s each on 60 vCPUs (AMD EPYC).", "r²SCAN+rVV10 single point of a slab in our DFT code, 2 runs (360 atoms): 370 to 401 s each on 60 vCPUs (AMD EPYC).", "r²SCAN+rVV10 relaxation of a slab in our DFT code, 3 runs (168 to 192 atoms): 120 to 271 s each on 16 vCPUs (AMD EPYC).", "r²SCAN+rVV10 single point of a slab in our DFT code, 3 runs (168 to 192 atoms): 77 to 247 s each on 16 vCPUs (AMD EPYC, Intel Xeon)."]}